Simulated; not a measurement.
{"material": "amorphous Si₇₄Al₁₈Y₈ oxide", "family": "silicate, aluminate and oxynitride glasses", "design": {"Al": 18, "Mg": 0, "Sr": 0, "La": 0, "Y": 8, "Sc": 0, "Ta": 0, "Ti": 0, "nitrogen": 0}, "nominal_atomic_percent": {"Si": 25.78, "Al": 6.27, "Y": 2.79, "O": 65.16}, "method": "One small cell of this glass, which a learned potential quenched from the melt. r²SCAN in the DFT code relaxed the atoms without spin, in a cell whose volume the potential had set, and HSE06 was run on the result. A gap lies between a cell's highest filled and lowest empty levels at Γ, so tail and defect states count. The formation energy is from the elements' crystals and O₂ and N₂ molecules, with no correction. The quench is many orders of magnitude faster than any real melt's, and the glass has no hydrogen or pores, so a deposited film may be denser or lighter. This composition may crystallise or unmix when it is really melted.", "check_against_measurements": "None of these values has been checked against measurements.", "atoms_in_the_cell": {"Al": 5, "O": 51, "Si": 21, "Y": 1}, "shows_crystalline_order": false, "formation_energy_ev_per_atom": -2.972, "r2scan_gap_ev": 5.221, "hse06_gap_ev": 6.277, "relaxation": {"converged": true, "steps": 5, "energy_change_ev": -0.07, "largest_force_left_ev_per_angstrom": 0.061}, "structure_from_the_learned_potential": {"cubic_cell_side_angstrom": 10.421, "positions_angstrom": {"Al": [[10.335, 7.837, 4.881], [2.609, 4.42, 2.39], [1.216, 4.452, 8.433], [2.271, 8.925, 4.467], [5.752, 3.904, 2.5]], "O": [[3.263, 4.102, 0.814], [3.9, 9.011, 4.99], [8.884, 7.713, 5.814], [6.694, 2.646, 1.839], [9.762, 6.989, 3.467], [4.936, 6.399, 4.673], [1.263, 3.464, 2.845], [8.498, 9.961, 9.824], [6.554, 7.559, 0.309], [8.447, 10.087, 4.835], [7.99, 9.745, 7.297], [10.225, 1.547, 3.845], [8.6, 5.51, 8.978], [6.075, 9.318, 8.908], [5.892, 5.299, 1.532], [8.81, 1.169, 1.425], [7.574, 5.103, 6.533], [9.199, 6.24, 1.014], [4.271, 7.537, 9.415], [0.527, 9.528, 4.601], [1.923, 7.966, 8.296], [0.34, 3.081, 7.878], [4.874, 2.411, 9.956], [6.315, 4.272, 4.211], [4.057, 4.224, 6.014], [7.327, 7.154, 2.687], [2.89, 9.758, 9.944], [3.901, 7.234, 6.784], [1.271, 0.631, 8.375], [8.938, 3.502, 2.84], [2.348, 2.147, 6.493], [2.267, 7.431, 0.528], [2.331, 1.833, 0.009], [9.152, 8.898, 1.698], [6.418, 6.692, 8.249], [10.104, 4.118, 4.934], [6.318, 8.421, 5.689], [2.314, 8.683, 2.795], [2.462, 6.082, 2.752], [4.895, 2.23, 7.4], [4.587, 7.564, 2.025], [2.992, 3.64, 8.567], [0.532, 4.927, 9.936], [4.117, 4.053, 3.362], [6.431, 4.023, 8.631], [8.741, 3.636, 0.326], [0.476, 10.393, 0.398], [10.286, 0.98, 6.324], [1.555, 7.593, 5.592], [1.751, 5.586, 7.268], [7.003, 1.38, 8.709]], "Si": [[4.807, 7.801, 5.54], [10.355, 3.177, 3.672], [9.405, 5.069, 10.307], [5.884, 2.522, 8.681], [7.834, 8.966, 5.911], [2.295, 7.05, 7.001], [0.916, 1.741, 7.259], [2.823, 8.169, 9.644], [2.926, 7.422, 2.027], [3.566, 3.064, 7.043], [1.71, 0.439, 9.909], [3.388, 2.996, 10.126], [7.396, 10.229, 8.699], [8.891, 7.361, 2.126], [4.82, 4.783, 4.7], [9.928, 0.385, 4.887], [6.018, 6.878, 1.672], [5.844, 7.76, 9.293], [7.278, 5.311, 8.075], [8.274, 2.692, 1.56], [9.332, 10.219, 0.749]], "Y": [[8.338, 5.272, 4.646]]}}, "structure_relaxed_by_dft": {"cubic_cell_side_angstrom": 10.421, "positions_angstrom": {"Al": [[10.345, 7.857, 4.885], [2.597, 4.401, 2.39], [1.192, 4.466, 8.442], [2.306, 8.917, 4.458], [5.754, 3.9, 2.49]], "O": [[3.274, 4.093, 0.815], [3.939, 8.998, 4.958], [8.911, 7.701, 5.849], [6.686, 2.648, 1.806], [9.761, 7.01, 3.476], [4.942, 6.386, 4.659], [1.252, 3.442, 2.835], [8.49, 9.957, 9.818], [6.56, 7.559, 0.315], [8.473, 10.052, 4.842], [7.992, 9.751, 7.298], [10.221, 1.534, 3.836], [8.605, 5.535, 8.982], [6.065, 9.32, 8.905], [5.91, 5.313, 1.554], [8.806, 1.185, 1.405], [7.574, 5.132, 6.544], [9.197, 6.248, 1.037], [4.272, 7.54, 9.422], [0.566, 9.551, 4.624], [1.932, 7.939, 8.296], [0.312, 3.097, 7.9], [4.872, 2.41, 9.947], [6.32, 4.258, 4.203], [4.063, 4.225, 6.008], [7.327, 7.176, 2.698], [2.878, 9.754, 9.937], [3.911, 7.211, 6.772], [1.272, 0.646, 8.367], [8.93, 3.492, 2.842], [2.329, 2.183, 6.482], [2.269, 7.407, 0.525], [2.317, 1.832, 0.017], [9.15, 8.92, 1.7], [6.418, 6.701, 8.253], [10.096, 4.089, 4.948], [6.34, 8.377, 5.709], [2.287, 8.661, 2.792], [2.458, 6.065, 2.755], [4.887, 2.234, 7.394], [4.574, 7.557, 2.026], [2.97, 3.636, 8.568], [0.537, 4.969, 9.945], [4.117, 4.039, 3.356], [6.44, 4.027, 8.631], [8.747, 3.654, 0.324], [0.47, 10.394, 0.39], [10.276, 1.002, 6.326], [1.575, 7.585, 5.585], [1.738, 5.572, 7.244], [7.001, 1.383, 8.705]], "Si": [[4.821, 7.783, 5.533], [10.346, 3.167, 3.666], [9.4, 5.09, 10.316], [5.876, 2.528, 8.673], [7.852, 8.943, 5.925], [2.309, 7.029, 6.999], [0.905, 1.773, 7.269], [2.817, 8.167, 9.646], [2.921, 7.404, 2.024], [3.56, 3.073, 7.038], [1.708, 0.439, 9.901], [3.381, 2.991, 10.122], [7.379, 10.232, 8.699], [8.886, 7.382, 2.137], [4.83, 4.766, 4.689], [9.929, 0.386, 4.891], [6.015, 6.89, 1.686], [5.845, 7.768, 9.307], [7.281, 5.324, 8.083], [8.266, 2.708, 1.548], [9.328, 10.229, 0.741]], "Y": [[8.338, 5.251, 4.649]]}}, "run_times": ["a learned potential's quench at 7 K/ps in LAMMPS, 4 melts to a run, 4 runs (399 atoms): 3,601 to 5,093 s each on 4 vCPUs (AMD EPYC).", "a learned potential's quench of 6 small cells in LAMMPS (80 atoms): 253 s on 4 vCPUs (AMD EPYC).", "r²SCAN relaxation, 6 runs (78 to 80 atoms): 27 to 56 s each on 16 vCPUs (AMD EPYC, Intel Xeon).", "r²SCAN single point, 6 runs (78 to 80 atoms): 6 to 12 s each on 16 vCPUs (AMD EPYC, Intel Xeon).", "HSE06 single point, 6 runs (78 to 80 atoms): 12 to 24 s each on 16 vCPUs (AMD EPYC, Intel Xeon)."]}